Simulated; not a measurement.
{"title": "Diffusion of Fe through TaB₂, as an interstitial", "series": ["Fe in conducting borides, oxides and phosphides, between the sites", "Guests in TaB₂, between the sites"], "method": "Plane-wave PAW DFT in our DFT code, in a neutral periodic cell of the ideal crystal, of fixed size, at 0 K, with no zero-point energy or spin–orbit coupling. The learned potential PET-OMat-S 1.0 proposed starting structures, and gives none of the values. r²SCAN relaxed them with quicker settings: a 2×2×2 k-mesh, a smearing of 0.2 eV, coarser grids, larger cores for a host's late metals, and plane waves that fade out around 390 eV. r²SCAN's energies are single points at those structures, on a 6×6×5 mesh (interpolated from a coarser one) with that cutoff at 510 eV and a search for lower electronic and magnetic states, and are extrapolated from a smearing of 0.1 eV to none. PBEsol, RPBE and optB86b-vdW gave single points on the coarse mesh, with spin only where r²SCAN has moments and with those structures stretched to each one's own lattice, and take r²SCAN's correction for the mesh. Tantalum has 13 valence electrons.", "search": "The potential found 18 forms and tried 93 paths between them. r²SCAN then made 21 relaxations, screened the saddles that could matter by single points, and made 14 climbing-image elastic bands, from bent starts. No saddle's vibrations were calculated. The search lets the guest push out a host atom that stays near, but adds no other defect to the ideal crystal. This is diffusion through the perfect lattice, while in a real film grain boundaries are often much faster.", "definitions": "The migration barrier is the highest saddle of the lowest path found on which the guest can travel without end, over the defect's lowest form. The highest saddle over the guest's own element is the solution energy plus the barrier. The guest comes from body-centred cubic Fe, whose atoms' moments, in μB, are 2.6 in r²SCAN, 2.1 in PBEsol, 2.2 in RPBE and 2.1 in optB86b-vdW. A relaxation volume is by how much the defect would swell the crystal at a fixed shape (which the bulk modulus also assumes), and directions are on the conventional cell's three axes.", "known_errors": "Interstitials' barriers in compounds haven't been checked against measurements. In tests, a final mesh 1.6 times as dense moved 9 barriers by 0.01 eV on average (0.4% of their size, and 0.03 eV at most), and 21 vacancies' formation energies by 0.03 eV on average (1.4% of their size, and 0.13 eV at most). Cells of twice the size moved 14 barriers by 0.09 eV on average (3.0% of their size, and 0.39 eV at most), and 12 vacancies' formation energies by 0.07 eV on average (2.3% of their size, and 0.29 eV at most). VASP in our DFT code's place moved 7 barriers by 0.01 eV on average (0.3% of their size, and 0.02 eV at most), and 4 vacancies' formation energies by 0.01 eV on average (0.3% of their size, and 0.02 eV at most). The search can miss a lower path or form. Of 53 routes that a test searched again, twice as hard and with other potentials, 4 ended with a saddle or a resting form over 0.1 eV lower, and 2 with one that much higher, by up to 23% of the barrier. ", "host": {"name": "TaB₂", "structure": "AlB₂ type", "space_group": "P6/mmm (191)", "r²SCAN lattice constants, Å": [3.09, 3.09, 3.304], "r²SCAN bulk modulus, GPa": 315, "supercell": "192 sites, at least 12.36 Å from their images", "formation energy, eV per atom": {"r²SCAN": -0.68, "PBEsol": -0.71, "RPBE": -0.63, "optB86b-vdW": -0.66}, "r²SCAN mean Bader charges, e": {"Ta": 1.52, "B": -0.76}}, "values": {"migration barrier, eV": {"r²SCAN": 2.98, "PBEsol": 2.78, "RPBE": 2.95, "optB86b-vdW": 2.79}, "solution energy, eV": {"r²SCAN": 4.83, "PBEsol": 4.43, "RPBE": 4.23, "optB86b-vdW": 4.25}, "highest saddle over the guest's own element, eV": {"r²SCAN": 7.82, "PBEsol": 7.21, "RPBE": 7.18, "optB86b-vdW": 7.04}, "directions": "That barrier is for travel within the (0 0 1) plane or any equivalent.", "migration barrier in all three dimensions (an upper bound), eV": {"r²SCAN": 3.3, "PBEsol": 3.13, "RPBE": 3.2, "optB86b-vdW": 3.13}, "with the guest never resting on a host atom's site": {"lowest such form over the lowest of all, eV": {"r²SCAN": 2.67, "PBEsol": 2.64, "RPBE": 2.59, "optB86b-vdW": 2.59}, "migration barrier from that form, eV": {"r²SCAN": 0.31, "PBEsol": 0.14, "RPBE": 0.36, "optB86b-vdW": 0.2}}, "agreement": "r²SCAN, PBEsol, RPBE and optB86b-vdW put the migration barrier from 2.78 to 2.98 eV, a spread of 7% of r²SCAN's value."}, "rates": {"about": "Each is log₁₀ of a rate in s⁻¹, as ν exp(−E/kT) with that functional's energy. ν is 2.8 THz, the frequency in a sine-shaped well of the limiting hop's r²SCAN height, length and mass. That leaves out the entropy and the number of equivalent hops, which can add two or more decades, and an error of 0.1 eV is 0.75 decades at 400 °C.", "one interstitial's passages over the highest saddle": {"100 °C": {"r²SCAN": -27.9, "PBEsol": -25.1, "RPBE": -27.4, "optB86b-vdW": -25.2}, "400 °C": {"r²SCAN": -9.9, "PBEsol": -8.4, "RPBE": -9.7, "optB86b-vdW": -8.4}, "800 °C": {"r²SCAN": -1.6, "PBEsol": -0.6, "RPBE": -1.4, "optB86b-vdW": -0.7}}}, "the lowest form, in r²SCAN": {"form": "The guest is on a site of B, 0.1 Å from its centre. Empty or shared site: B (1.7 Å from the guest). An atom of B (1.9 Å from the guest) lies off the sites, 1.53 Å from an atom of B. An atom of B (1.9 Å from the guest) lies off the sites, 1.53 Å from an atom of B.", "guest's nearest atoms' distances, Å": {"B": [1.9, 1.9, 1.93, 1.93]}, "guest's moment, μB": 0.0, "relaxation volume, Å³": 17.5, "atoms around the guest (x y z from it, Å)": "B 1.60 1.02 0.00; B -1.60 1.02 0.00; B 0.00 -1.78 -0.77; B 0.00 -1.78 0.77; Ta 0.00 1.90 -1.73; Ta 0.00 1.90 1.73; Ta 1.63 -0.77 1.83; Ta 1.63 -0.77 -1.83; Ta -1.63 -0.78 1.83; Ta -1.63 -0.77 -1.83; B 1.42 -2.55 0.00; B -1.42 -2.55 0.00; B -3.10 0.10 0.00; B 3.10 0.10 0.00; B -1.56 2.78 0.00; B 1.56 2.78 0.00; B 0.00 0.10 -3.35; B 0.00 0.10 3.35; B -3.03 -1.68 0.00; B 3.03 -1.68 0.00"}, "the highest saddle, in r²SCAN": {"on a hop in which": "the guest moves 1.57 Å", "guest's nearest atoms' distances, Å": {"B": [1.94, 1.94, 2.06, 2.07], "Ta": [2.0, 2.19, 2.48]}, "guest's Bader charge, e": -0.34, "guest's Bader volume, Å³": 9.2, "guest's moment, μB": 0.0, "relaxation volume, Å³": 17.7, "atoms around the guest (x y z from it, Å)": "B 0.28 -0.64 1.81; B 0.28 -0.64 -1.81; Ta -1.96 0.39 -0.01; B 0.25 1.16 1.69; B 0.25 1.16 -1.69; Ta 2.16 0.35 -0.01; Ta 0.26 -2.47 -0.01; B -1.31 -1.46 1.65; B -1.32 -1.47 -1.66; B 1.82 -1.51 1.70; Ta 0.22 2.91 0.00; B 1.82 -1.51 -1.71; B -1.35 2.06 1.69; B -1.35 2.06 -1.70; B 1.80 2.07 1.68; B 1.80 2.07 -1.69; B -2.91 -0.61 1.74; B -2.91 -0.61 -1.76"}, "path": {"about": "Energies here are r²SCAN's with the quicker settings, over form A, which is the lowest with the final ones. These hops can be repeated without end, and each round advances the guest by 1.55 Å along [1 0 0] on average.", "forms": {"A": {"energy, eV": 0.0, "form": "The guest is on a site of B, 0.1 Å from its centre. Empty or shared site: B (1.7 Å from the guest). An atom of B (1.9 Å from the guest) lies off the sites, 1.53 Å from an atom of B. An atom of B (1.9 Å from the guest) lies off the sites, 1.53 Å from an atom of B."}, "B": {"energy, eV": 2.72, "form": "The guest lies off the sites, 1.47 Å from the nearest."}}, "hops": [{"from": "B", "to": "B", "in which": "the guest moves 1.57 Å", "top, eV": 2.95}]}, "notes_on_the_results": {"doubts": ["In r²SCAN this ideal crystal would gain by forming vacancies at any chemical potentials, so a real one probably differs from it, and nothing is given for an equilibrium."]}, "run_times": ["r²SCAN relaxation of the perfect supercell, in our DFT code (192 atoms): 106 s on 16 vCPUs (AMD EPYC).", "r²SCAN single points at the full cutoff, on the fine mesh with a search for lower electronic states, and on the coarse mesh, in our DFT code (192 atoms): 497 s on 32 vCPUs (AMD EPYC).", "single points in PBEsol, RPBE, optB86b-vdW, in our DFT code (192 atoms): 347 s on 8 vCPUs (AMD EPYC).", "relaxations of a reference crystal or molecule in each functional, in our DFT code, 8 runs (1 to 36 atoms): 5 to 52 s each on 8 vCPUs (AMD EPYC).", "a search for forms and paths with the learned potential PET-OMat-S 1.0, which only proposes structures (193 atoms): 2,224 s on 8 vCPUs (Intel Xeon).", "a stretch of the search for the lowest path, which is many r²SCAN relaxations and elastic bands, in our DFT code (193 atoms): 575 s on one H100.", "r²SCAN single points at the full cutoff, on the fine mesh with a search for lower electronic states, and on the coarse mesh, in our DFT code, 4 runs (193 atoms): 41 to 58 s each on one H100.", "single points in PBEsol, RPBE, optB86b-vdW, in our DFT code (193 atoms): 33 s on one H100."]}